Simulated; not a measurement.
{"series": "Pairs of an interstitial Ni with a defect on a site of Si in silicon, at the charge -1", "what_changes": "the partner", "about": "These values are gathered from the members' own records, and the series may have further members that aren't given here. A pair of members is compared in the methods that have both. The methods disagree on it if two put it in opposite orders, each by more than any stated margin, and it's otherwise too close to tell if one is within that margin. Signs are counted likewise. A percentage is null where the mean size is within the margin. Agreement between methods doesn't show that they're right.", "quantities": [{"quantity": "the relaxation volume with the Fermi level tied to the valence band's edge, in Å³", "methods_and_checks": ["Plane-wave PAW DFT, from supercells' stresses, with each method on its own lattice. Against measurements, and as a share of their mean size, HSE06 missed the volumes of 12 dopants in Si, Ge, GaAs and diamond by 20% on average, the pressure shifts of 16 levels in Si, Ge, GaAs and InP by 19%, and the traceless dipoles of 6 defects in Si and diamond by 26%, with every clear sign right. Most of those levels' shifts are largely the band's own. No other host was checked, and so no oxide or nitride."], "members": [{"member": "Al on a site of Si", "HSE06": 9.4, "DD-r²SCAN": 9.1, "r²SCAN": 9.0}, {"member": "B on a site of Si", "HSE06": -14.8, "DD-r²SCAN": -14.8, "r²SCAN": -14.8, "HSEsol": -15.1}, {"member": "Ga on a site of Si", "HSE06": 6.9, "DD-r²SCAN": 6.2, "r²SCAN": 6.0}, {"member": "In on a site of Si", "HSE06": 14.9, "DD-r²SCAN": 14.5, "r²SCAN": 14.5}, {"member": "Zn on a site of Si", "HSE06": 8.6, "DD-r²SCAN": 7.1, "r²SCAN": 6.6}], "agreement": {"margin": 0.7, "all methods": {"on_each_member's_sign": {"agree": 5, "disagree": 0}, "on_each_pair's_order": {"agree": 9, "disagree": 0, "too_close_to_tell": 1}}, "DD-r²SCAN against HSE06": {"on_each_member's_sign": {"agree": 5, "disagree": 0}, "on_each_pair's_order": {"agree": 10, "disagree": 0}, "mean_difference": -0.58, "mean_absolute_difference_as_percent_of_the_mean_size": 5.3, "mean_absolute_difference_in_changes_between_members_as_percent_of_their_mean_size": 5.5}, "r²SCAN against HSE06": {"on_each_member's_sign": {"agree": 5, "disagree": 0}, "on_each_pair's_order": {"agree": 9, "disagree": 0, "too_close_to_tell": 1}, "mean_difference": -0.74, "mean_absolute_difference_as_percent_of_the_mean_size": 6.8, "mean_absolute_difference_in_changes_between_members_as_percent_of_their_mean_size": 7.3}}}]}